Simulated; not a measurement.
{"formula": "V2Se9", "space_group": "C2/c", "property": "effective masses", "method": {"name": "r²SCAN+rVV10 without spin–orbit coupling or phonons, as the bare bands' conductivity masses, averaged over each edge's carriers at 300 K", "program": "The DFT code and BoltzTraP2 26.3.1", "known_error": "We have no test on magnets or on bands as narrow as its holes', whose masses depend strongly on the functional, and whose real carriers often hop as small polarons."}, "notes": ["A carrier's mass is the harmonic mean over directions.", "The distance to the next band is the least at one k-point, among the states within 0.1 eV of the edge.", "The moments are held in their order, which a real crystal may have lost at 300 K. Another order, even of nearly the same energy, can halve or double a heavy mass.", "The remaining notes are on the crystal's structure and ground state.", "Without a U, the gap in r²SCAN+rVV10 of a compound with moments on an open d shell can be several times too narrow.", "r²SCAN+rVV10 can choose the wrong magnetic order, or give one to a crystal that really has none."], "caution": "Some of these results are doubtful; see the notes after them.", "structure": {"cell": {"a": 10.705, "b": 12.461, "c": 8.146, "beta": 94.73}, "sites": [["V", "8f", 0.126, 0.2328, 0.4117], ["Se", "4e", 0, 0.0852, 0.25], ["Se", "8f", 0.0599, 0.1512, 0.9609], ["Se", "8f", 0.1011, 0.3109, 0.1093], ["Se", "8f", 0.1658, 0.341, 0.676], ["Se", "8f", 0.2396, 0.4139, 0.4441]], "relaxed_in": "r²SCAN+rVV10", "starting_structure": "a guess, made by putting other elements into another crystal's structure, and relaxing or resizing it with learned potentials"}, "values": {"electron_mass_mₑ": 1.6, "electron_masses_by_direction_mₑ": {"at 7° from c": 0.66, "along b": 4.9, "at 7° from the normal to the bc plane": 7.1}, "electron_density_of_states_mass_mₑ": 3.1, "effective_density_of_conduction_states_at_300_K_per_cm3": 1.3e+20, "distance_to_the_next_conduction_band_of_its_spin_eV": 0.0, "hole_mass_mₑ": 5.8, "hole_masses_by_direction_mₑ": {"at 5° from [101]": 2.7, "at 20° from [10−1]": 10, "along b": 17}, "hole_density_of_states_mass_mₑ": 6.8, "effective_density_of_valence_states_at_300_K_per_cm3": 4.4e+20, "distance_to_the_next_valence_band_of_its_spin_eV": 0.0}, "ground_state": {"method": "r²SCAN+rVV10", "program": "dft", "energy_above_hull_meV_per_atom": 0, "magnetic_order": "antiferromagnetic"}, "notes_on_the_results": {"notes": ["The gap of these bands, 0.89 eV, is well under HSE06's, 1.63, but HSE06 can overstate the gaps of such compounds, so either may be the nearer.", "The magnetic cell is twice as large as the crystal's primitive cell. That folds the bands, so the next band can be the same one, brought from another wavevector.", "The remaining notes are on the crystal's structure and ground state.", "The crystal's relaxation began in space group P-1 with 22 atoms in the primitive cell, and ended within 0.03 Å of the higher symmetry of space group C2/c."]}, "run_times": {"this_property": ["r²SCAN+rVV10 single point with band energies, 10 runs (44 atoms, 48 k-points, spin-polarised): from 71 s (bands at 2 k-points) to 10 min (bands at 261 k-points) on 16 vCPUs (AMD EPYC), summing to 64 min.", "BoltzTraP2, band interpolation and Boltzmann transport (44 atoms, 24 bands, 730 irreducible k-points): 21 s on 4 vCPUs (AMD EPYC).", "Together these used 17 vCPU-hours."]}}